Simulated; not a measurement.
{"series": "A film of wurtzite Al₀.₆₇Sc₀.₃₃N (0001), 8 cation planes thick, at the polar bulk's lattice, between two like electrodes, polarised upwards, with one added H atom in the layer of cation plane 5", "what_changes": "both electrodes", "about": "These values are gathered from the members' own records, and the series may have further members that aren't given here. A pair of members is compared in the methods that have both. The methods disagree on it if two put it in opposite orders, each by more than any stated margin, and it's otherwise too close to tell if one is within that margin. Signs are counted likewise. A percentage is null where the mean size is within the margin. Agreement between methods doesn't show that they're right.", "quantities": [{"quantity": "the energy to make the defect, in eV, against half of H₂", "methods_and_checks": ["Each is a shorted, periodic stack at 0 K, relaxed in r²SCAN+rVV10 in VASP from one domain, with interfaces that the learned potential PET-MAD proposed. The other methods are single points on that structure. The electrodes are strained onto the film, by amounts and in cells that can differ between members. An alloy is one ordered arrangement. A stack with an electrode of pure Fe, Co or Ni has collinear spin, and any other has no spin, even if it's magnetic. A defect can trade electrons with the electrodes, and a charged one is then a sheet of charge, which can cost more than a dilute one would. These energies have no measured values to be checked against. Faces of nearly the same energy can have very different barriers, and the search can miss a lower one. Between HfO₂, Hf₀.₅Zr₀.₅O₂ and ZrO₂ on one electrode, beyond the usual shift between those films, 30% of the barriers differed by over 0.25 eV (14% of their mean), and the worst by 2.5 eV, which can reverse the change on switching. So such a difference may come from the face that was found, and not from the film or electrode."], "members": [{"member": "Pt(111)", "note": "There is one in 55 Å², and the atom is 8.9 Å above the bottom cation plane. Its cell has 55 Å², with an electrode strained by up to 2%.", "r²SCAN+rVV10": 0.53, "PBEsol": 0.41, "LDA": 0.28, "RPBE": 0.7}, {"member": "Ti-ended TiN(111)", "note": "There is one in 55 Å², and the atom is 8.9 Å above the bottom cation plane. Its cell has 55 Å², with an electrode strained by up to 6%.", "r²SCAN+rVV10": 1.37, "PBEsol": 1.13, "LDA": 1.01, "RPBE": 1.41}], "agreement": {"margin": 0.05, "all methods": {"on_each_member's_sign": {"agree": 2, "disagree": 0}, "on_each_pair's_order": {"agree": 1, "disagree": 0}}, "PBEsol against r²SCAN+rVV10": {"on_each_member's_sign": {"agree": 2, "disagree": 0}, "on_each_pair's_order": {"agree": 1, "disagree": 0}, "mean_difference": -0.18, "mean_absolute_difference_as_percent_of_the_mean_size": 18.9, "mean_absolute_difference_in_changes_between_members_as_percent_of_their_mean_size": 14.3}, "LDA against r²SCAN+rVV10": {"on_each_member's_sign": {"agree": 2, "disagree": 0}, "on_each_pair's_order": {"agree": 1, "disagree": 0}, "mean_difference": -0.305, "mean_absolute_difference_as_percent_of_the_mean_size": 32.1, "mean_absolute_difference_in_changes_between_members_as_percent_of_their_mean_size": 13.1}, "RPBE against r²SCAN+rVV10": {"on_each_member's_sign": {"agree": 2, "disagree": 0}, "on_each_pair's_order": {"agree": 1, "disagree": 0}, "mean_difference": 0.105, "mean_absolute_difference_as_percent_of_the_mean_size": 11.1, "mean_absolute_difference_in_changes_between_members_as_percent_of_their_mean_size": 15.5}}}]}